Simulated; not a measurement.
{"property": "how strain changes a point defect's energies", "host": "rutile GeO2", "formula": "GeO2", "defect": "Al on a site of Ge paired with As on a site of Ge", "symbol": "Al_Ge–As_Ge", "method": "Plane-wave PAW DFT, in a supercell of 144 sites with one k-point away from Γ, Gaussian smearing of 0.01 eV and no symmetry, at 0 K and without vibrations, dispersion or spin–orbit coupling. Each charge starts from its own lowest site, structure and spin, which a search of many sites, rebonded shapes and random moves had found in r²SCAN and HSE06, without strain and with an older build. HSE06 relaxed the atoms to 0.005 eV/Å without strain, and to 0.01 at each strain of the series. DD-r²SCAN and r²SCAN each moved the atoms again, without strain. Each method has its own lattice and elastic constants, and its cutoff's middle is 510 eV in HSE06, 570 eV in DD-r²SCAN and 570 eV in r²SCAN. DD-r²SCAN is a dielectric-dependent global hybrid on r²SCAN, whose 24.9% of exact exchange is the inverse of r²SCAN's optical permittivity. G₀W₀ gives only the slope of the host's gap, on r²SCAN's orbitals and lattice and among 4×4×4 k-points, and warned that its gap or screening isn't converged. Each relaxed cell was searched for lower electronic states. A strained one starts from the unstrained structure and magnetic order, so another form may come lower under strain. Dipoles come from the stress less the perfect supercell's, averaged over the defect's own symmetry.", "known_error": "Against measurements, and as a share of their mean size, HSE06 missed the volumes of 12 dopants in Si, Ge, GaAs and diamond by 20% on average, the pressure shifts of 16 levels in Si, Ge, GaAs and InP by 19%, and the traceless dipoles of 6 defects in Si and diamond by 26%, with every clear sign right. Most of those levels' shifts are largely the band's own. No other host was checked, and so no oxide or nitride.", "definitions": "Strain and stress are positive in tension. The conventional cell's a lies along x and its b in the plane of x and y, and tensors are listed as xx, yy, zz, yz, xz and xy. The elastic dipole is minus the formation energy's slope in the strain, with the atoms' chemical potentials fixed. The relaxation volume is that energy's slope in the pressure, where 1 Å³ is 6.24 meV/GPa. It's the crystal's change of volume at a fixed number of sites. An atom's listed neighbours are only its nearest, and may leave out bonds that are over about a tenth longer. Under biaxial strain the crystal is a film on the named plane with a free face, and under uniaxial stress a bar along the named direction with free sides, both by linear elasticity. The values hold only for the printed form and its copies under the host's symmetry. Any form on an unlike site or along an unlike bond wasn't strained, though it can lie close in energy and have slopes of the other sign.", "notes": [], "host_crystal": {"space_group": "P4_2/mnm", "a_b_c_Å": {"HSE06": [4.408, 4.408, 2.861], "DD-r²SCAN": [4.369, 4.369, 2.844], "r²SCAN": [4.412, 4.412, 2.87]}, "volume_per_atom_Å3": {"HSE06": 9.27, "DD-r²SCAN": 9.05, "r²SCAN": 9.31}, "bulk_modulus_GPa": {"HSE06": 244, "DD-r²SCAN": 274, "r²SCAN": 241}, "elastic_constants_in_HSE06_GPa": {"C11": 330, "C12": 179, "C13": 183, "C33": 603, "C44": 158, "C66": 261}, "band_gap_eV": {"HSE06": 3.85, "DD-r²SCAN": 5.43, "r²SCAN": 2.5}, "gap_under_pressure_meV_per_GPa": {"HSE06": 52.8, "DD-r²SCAN": 52.1, "r²SCAN": 51.4, "G₀W₀": 64.3}}, "states": [{"charge": 0, "net_spin_μB": 0, "structure_in_HSE06": {"point_group_within_0.1_Å": "mm2", "in_words": "One As has 6 O at 1.80 to 1.86 Å, and lies on a site of Ge, which in the perfect crystal has 6 neighbours at a mean 1.88 Å. One Al has 6 O at 1.87 to 1.92 Å, and lies on a site of Ge, which in the perfect crystal has 6 neighbours at a mean 1.88 Å.", "nearest_atoms_Å": ["As 0.00 0.00 1.42", "Al 0.00 0.00 -1.42", "O -0.84 -0.84 0.08", "O 0.84 0.84 0.08", "O -0.84 -0.84 2.84", "O 0.84 0.84 2.84", "O -1.32 1.32 1.45", "O 1.32 -1.32 1.45", "O -0.86 -0.86 -2.84", "O 0.86 0.86 -2.84", "O -1.36 1.36 -1.41", "O 1.36 -1.36 -1.41"]}, "Bader_charges_and_volumes_in_HSE06": "As +2.99 e and 5.7 Å³; Al +2.60 e and 3.2 Å³; the perfect host's Ge +2.64 e and 5.9 Å³; the perfect host's O -1.32 e and 11.0 Å³", "elastic_dipole_eV": {"HSE06": [-2.3, -2.3, -4.4, 0.0, 0.0, 0.8], "DD-r²SCAN": [-2.4, -2.4, -4.4, 0.0, 0.0, 0.8], "r²SCAN": [-2.1, -2.1, -4.0, 0.0, 0.0, 0.7]}, "relaxation_volume_Å3": {"HSE06": -1.7, "DD-r²SCAN": -1.6, "r²SCAN": -1.6}, "slopes_of_the_formation_energy": {"meV_per_%_of_biaxial_strain": {"(0 0 1)": {"HSE06": 19, "DD-r²SCAN": 21, "r²SCAN": 18}}, "meV_per_%_of_strain_under_uniaxial_stress": {"[1 0 0]": {"HSE06": 5, "DD-r²SCAN": 5, "r²SCAN": 5}}}}], "agreement_of_the_methods": "Each of the defect's volumes and slopes has 3 methods. Of the 2 that aren't close to zero, they agree on every sign, and their range is a median 11% of the largest size.", "series_in_HSE06": {"hydrostatic_pressure": {"volume_change_%": [-1.5, 0.0, 1.5], "pressure_GPa": [3.84, 0.0, -3.49], "band_gap_eV": [4.052, 3.854, 3.665], "charge_0": {"change_in_formation_energy_meV": [-41, 0, 36], "mean_distance_from_As_to_its_6_nearest_O_Å": [1.826, 1.834, 1.841], "mean_distance_from_Al_to_its_6_nearest_O_Å": [1.89, 1.9, 1.91]}}, "biaxial_strain_on_(0 0 1)": {"strain_%": [-2.0, -1.0, 0.0, 1.0, 2.0], "stress_GPa": [-8.97, -4.23, 0.0, 3.73, 6.98], "volume_change_per_unit_strain": 1.39, "band_gap_eV": [4.126, 3.977, 3.854, 3.756, 3.685], "charge_0": {"change_in_formation_energy_meV": [-53, -23, 0, 15, 22], "mean_distance_from_As_to_its_6_nearest_O_Å": [1.822, 1.828, 1.834, 1.84, 1.846], "mean_distance_from_Al_to_its_6_nearest_O_Å": [1.886, 1.893, 1.9, 1.907, 1.914]}}, "uniaxial_stress_along_[1 0 0]": {"strain_%": [-1.0, 0.0, 1.0], "stress_GPa": [-2.19, 0.0, 2.19], "volume_change_per_unit_strain": 0.38, "band_gap_eV": [3.891, 3.854, 3.829], "charge_0": {"change_in_formation_energy_meV": [-5, 0, 5], "mean_distance_from_As_to_its_6_nearest_O_Å": [1.832, 1.834, 1.836], "mean_distance_from_Al_to_its_6_nearest_O_Å": [1.898, 1.9, 1.902]}}}, "run_times": ["HSE06 relaxation and search for lower states of the perfect supercell, in the DFT code (144 atoms): 21 s on one H200.", "HSE06 relaxation and search for lower states, in the DFT code (144 atoms): 28 s on one H100.", "HSE06 relaxations and searches for lower states under strain of the perfect supercell, in the DFT code, 2 runs (144 atoms): 35 to 42 s each on one H200.", "HSE06 relaxations and searches for lower states under strain of the perfect supercell, in the DFT code (144 atoms): 75 s on one H100.", "HSE06 relaxations and searches for lower states under strain, in the DFT code (144 atoms): 147 s on one H100.", "DD-r²SCAN relaxation and search for lower states of the perfect supercell, in the DFT code (144 atoms): 28 s on one H200.", "DD-r²SCAN relaxation and search for lower states, in the DFT code (144 atoms): 34 s on one H100.", "r²SCAN relaxation and search for lower states of the perfect supercell, in the DFT code (144 atoms): 155 s on 8 vCPUs (Intel Xeon).", "r²SCAN relaxation and search for lower states, in the DFT code (144 atoms): 135 s on 8 vCPUs (AMD EPYC 9755)."]}